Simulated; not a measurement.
{"series": "added X (3.6 per nm², or 4/9 for each (1×1) cell of the unreconstructed face), on bare CoSi₂(111), ending in a Si–Co–Si trilayer", "what_changes": "the halogen X", "about": "These values are gathered from the members' own records, and the series may have further members that aren't given here. A pair of members is compared in the methods that have both. The methods disagree on it if two put it in opposite orders, each by more than any stated margin, and it's otherwise too close to tell if one is within that margin. Signs are counted likewise. A percentage is null where the mean size is within the margin. Agreement between methods doesn't show that they're right.", "quantities": [{"quantity": "the mean energy of 1/2 X₂(g) → X(surface), in eV", "methods_and_checks": ["r²SCAN+rVV10, on the lowest structures that a search on learned potentials and DFT's relaxations found. A mean or a change counts from the starting surface. RPBE and rev-vdW-DF2 are single points on the r²SCAN+rVV10 structures and lattice, and of those only rev-vdW-DF2 has dispersion. The cell keeps the untreated lattice, so a modified layer can be strained. Energies have no zero-point, thermal or spin–orbit terms, and none is a barrier. These values haven't been checked against measurements."], "members": [{"member": "F", "note": "The added atoms lie on the surface, and break none of its back bonds.", "r²SCAN+rVV10": -4.34, "RPBE": -3.67, "rev-vdW-DF2": -3.96}, {"member": "Cl", "note": "The added atoms lie on the surface, and break none of its back bonds.", "r²SCAN+rVV10": -2.24, "RPBE": -1.55, "rev-vdW-DF2": -1.92}, {"member": "Br", "note": "The added atoms lie on the surface, and break none of its back bonds.", "r²SCAN+rVV10": -1.91, "RPBE": -1.18, "rev-vdW-DF2": -1.63}, {"member": "I", "note": "The added atoms lie on the surface, and break none of its back bonds.", "r²SCAN+rVV10": -1.66, "RPBE": -0.96, "rev-vdW-DF2": -1.44}], "agreement": {"margin": 0.03, "all methods": {"on_each_member's_sign": {"agree": 4, "disagree": 0}, "on_each_pair's_order": {"agree": 6, "disagree": 0}}, "RPBE against r²SCAN+rVV10": {"on_each_member's_sign": {"agree": 4, "disagree": 0}, "on_each_pair's_order": {"agree": 6, "disagree": 0}, "mean_difference": 0.698, "mean_absolute_difference_as_percent_of_the_mean_size": 27.5, "mean_absolute_difference_in_changes_between_members_as_percent_of_their_mean_size": 2.3}, "rev-vdW-DF2 against r²SCAN+rVV10": {"on_each_member's_sign": {"agree": 4, "disagree": 0}, "on_each_pair's_order": {"agree": 6, "disagree": 0}, "mean_difference": 0.3, "mean_absolute_difference_as_percent_of_the_mean_size": 11.8, "mean_absolute_difference_in_changes_between_members_as_percent_of_their_mean_size": 6.2}}}, {"quantity": "the change of the work function, in eV", "methods_and_checks": ["r²SCAN+rVV10, on the lowest structures that a search on learned potentials and DFT's relaxations found. A mean or a change counts from the starting surface. RPBE and rev-vdW-DF2 are single points on the r²SCAN+rVV10 structures and lattice, and of those only rev-vdW-DF2 has dispersion. The cell keeps the untreated lattice, so a modified layer can be strained. Energies have no zero-point, thermal or spin–orbit terms, and none is a barrier. These values haven't been checked against measurements."], "members": [{"member": "F", "r²SCAN+rVV10": 0.53, "RPBE": 0.54, "rev-vdW-DF2": 0.56}, {"member": "Cl", "r²SCAN+rVV10": 0.24, "RPBE": 0.28, "rev-vdW-DF2": 0.28}, {"member": "Br", "r²SCAN+rVV10": -0.49, "RPBE": -0.45, "rev-vdW-DF2": -0.43}, {"member": "I", "r²SCAN+rVV10": -0.64, "RPBE": -0.59, "rev-vdW-DF2": -0.57}], "agreement": {"margin": 0.03, "all methods": {"on_each_member's_sign": {"agree": 4, "disagree": 0}, "on_each_pair's_order": {"agree": 6, "disagree": 0}}, "RPBE against r²SCAN+rVV10": {"on_each_member's_sign": {"agree": 4, "disagree": 0}, "on_each_pair's_order": {"agree": 6, "disagree": 0}, "mean_difference": 0.035, "mean_absolute_difference_as_percent_of_the_mean_size": 7.4, "mean_absolute_difference_in_changes_between_members_as_percent_of_their_mean_size": 2.8}, "rev-vdW-DF2 against r²SCAN+rVV10": {"on_each_member's_sign": {"agree": 4, "disagree": 0}, "on_each_pair's_order": {"agree": 6, "disagree": 0}, "mean_difference": 0.05, "mean_absolute_difference_as_percent_of_the_mean_size": 10.5, "mean_absolute_difference_in_changes_between_members_as_percent_of_their_mean_size": 3.3}}}, {"quantity": "the energy to take off CoX₃(g), in eV", "methods_and_checks": ["r²SCAN+rVV10. Each value is one local removal from the lowest structure that a search found, with ligands from within 5 Å. What stays behind was only relaxed, so a value is an upper bound, and can jump by several eV between members with the atom that was within reach and how well its hole heals. All the methods share those structures, so their agreement doesn't make such a jump a trend in etching. None has been checked against a measurement. RPBE and rev-vdW-DF2 are single points on the r²SCAN+rVV10 structures and lattice, and of those only rev-vdW-DF2 has dispersion. The cell keeps the untreated lattice, so a modified layer can be strained. Energies have no zero-point, thermal or spin–orbit terms, and none is a barrier."], "members": [{"member": "F", "note": "Bonds cut: 7 Co–Si and 3 Si–F. It had none of its 3 ligands, and took 3 from other atoms.", "r²SCAN+rVV10": 8.1, "RPBE": 6.59, "rev-vdW-DF2": 7.91}, {"member": "Br", "note": "Bonds cut: 7 Co–Si, 3 Co–Br and 3 Si–Br. It had none of its 3 ligands, and took 3 from other atoms. With the rest in its lowest known form it would be 5.40 eV in r²SCAN+rVV10.", "r²SCAN+rVV10": 5.63, "RPBE": 3.77, "rev-vdW-DF2": 5.62}, {"member": "I", "note": "Bonds cut: 7 Co–Si, 3 Co–I and 3 Si–I. It had none of its 3 ligands, and took 3 from other atoms. With the rest in its lowest known form it would be 5.75 eV in r²SCAN+rVV10.", "r²SCAN+rVV10": 5.99, "RPBE": 4.09, "rev-vdW-DF2": 6.0}], "agreement": {"margin": 0.03, "all methods": {"on_each_member's_sign": {"agree": 3, "disagree": 0}, "on_each_pair's_order": {"agree": 3, "disagree": 0}}, "RPBE against r²SCAN+rVV10": {"on_each_member's_sign": {"agree": 3, "disagree": 0}, "on_each_pair's_order": {"agree": 3, "disagree": 0}, "mean_difference": -1.76, "mean_absolute_difference_as_percent_of_the_mean_size": 26.7, "mean_absolute_difference_in_changes_between_members_as_percent_of_their_mean_size": 15.8}, "rev-vdW-DF2 against r²SCAN+rVV10": {"on_each_member's_sign": {"agree": 3, "disagree": 0}, "on_each_pair's_order": {"agree": 3, "disagree": 0}, "mean_difference": -0.0633, "mean_absolute_difference_as_percent_of_the_mean_size": 1.1, "mean_absolute_difference_in_changes_between_members_as_percent_of_their_mean_size": 8.1}}}, {"quantity": "the energy to take off SiX₄(g), in eV", "methods_and_checks": ["r²SCAN+rVV10. Each value is one local removal from the lowest structure that a search found, with ligands from within 5 Å. What stays behind was only relaxed, so a value is an upper bound, and can jump by several eV between members with the atom that was within reach and how well its hole heals. All the methods share those structures, so their agreement doesn't make such a jump a trend in etching. None has been checked against a measurement. RPBE and rev-vdW-DF2 are single points on the r²SCAN+rVV10 structures and lattice, and of those only rev-vdW-DF2 has dispersion. The cell keeps the untreated lattice, so a modified layer can be strained. Energies have no zero-point, thermal or spin–orbit terms, and none is a barrier."], "members": [{"member": "F", "note": "Bonds cut: 2 Si–Si, 3 Co–Si and 3 Si–F. It had 1 of its 4 ligands, and took 3 from other atoms.", "r²SCAN+rVV10": 2.21, "RPBE": 0.39, "rev-vdW-DF2": 1.43}, {"member": "Cl", "note": "Bonds cut: 2 Si–Si, 3 Co–Si and 3 Si–Cl. It had 1 of its 4 ligands, and took 3 from other atoms.", "r²SCAN+rVV10": 3.44, "RPBE": 0.97, "rev-vdW-DF2": 2.66}], "agreement": {"margin": 0.03, "all methods": {"on_each_member's_sign": {"agree": 2, "disagree": 0}, "on_each_pair's_order": {"agree": 1, "disagree": 0}}, "RPBE against r²SCAN+rVV10": {"on_each_member's_sign": {"agree": 2, "disagree": 0}, "on_each_pair's_order": {"agree": 1, "disagree": 0}, "mean_difference": -2.14, "mean_absolute_difference_as_percent_of_the_mean_size": 75.9, "mean_absolute_difference_in_changes_between_members_as_percent_of_their_mean_size": 52.8}, "rev-vdW-DF2 against r²SCAN+rVV10": {"on_each_member's_sign": {"agree": 2, "disagree": 0}, "on_each_pair's_order": {"agree": 1, "disagree": 0}, "mean_difference": -0.78, "mean_absolute_difference_as_percent_of_the_mean_size": 27.6, "mean_absolute_difference_in_changes_between_members_as_percent_of_their_mean_size": 0.0}}}]}